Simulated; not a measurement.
{"reaction": "Ti(N(CH3)2)4 + HCl → Ti(N(CH3)2)3Cl + HN(CH3)2", "what": "Protolysis in the gas: the Cl of HCl takes the place of N(CH3)2 on Ti, and that leaves with its H.", "about": "One reaction of two uncharged molecules in the gas. The first is a precursor for atomic layer or chemical vapour deposition, a fragment of one or the product of its earlier exchanges, and the other a co-reactant, etchant, by-product or radical that it may meet. Such reactions run where doses overlap, and are only analogues of those on a surface. The reaction was listed by rule, so the same pair may react faster in another way, and its molecules may never have been made. Each is taken as a monomer, though some, such as BH3 and many of Al's, dimerise. Formulas show which atoms are joined, and no multiple bonds.", "method": {"program": "PySCF 2.15.1, in Gaussian basis sets with density fitting. Elements beyond Kr have scalar-relativistic core potentials, and lighter ones no relativity.", "search": "The learned potential OrbMol-v2 searched each molecule's shapes, conformers and spins. It sought the path from random guesses with the bonds half made, and by drawing the free molecules together, and followed each saddle down on both sides. Isomers of one complex are taken to interconvert freely.", "structures": "The lowest few forms of each molecule and the lowest path's saddles were relaxed in ωB97X-D3(BJ), in def2-TZVP with def2-SVP on C and H. So were that path's intermediates, and the reactants' complex and the deepest one where the potential binds them by over 34 kJ/mol, in one whole spin. That functional also gave the harmonic vibrations (by finite differences), the dipoles, the Mayer bond orders and the Hirshfeld charges, whose free atoms are spherical, spin-restricted Hartree–Fock ones.", "energies": "Single points on those structures in def2-TZVPD, with no counterpoise correction. ωB97M-V is the main method, and each molecule has the spin that is lowest in it. Open shells are unrestricted, and so is a singlet saddle, pair's complex or molecule with a partly filled d shell, where ωB97X-D3(BJ) finds that lower. Those states were tested for stability only in that functional, from which the others start. The d⁰ molecules of Cr, Ru and Os were tested too, unless a doubt says otherwise, but are taken as open shells only where all four functionals prefer that by 8 kJ/mol or more, since exact exchange favours it. Other singlet molecules are restricted and untested. r²SCAN has no exact exchange, and usually puts barriers too low. Spin–orbit coupling is left out, but for the levels of free O, OH and halogen atoms, which are from separate first-order PBE0 runs in our DFT code.", "thermal_terms": "Ideal gases at 1 bar, of rigid rotors with unscaled harmonic vibrations, each in one conformer. The entropy of modes under about 100 cm⁻¹ is damped by Grimme's formula. All the methods share these terms.", "rates": "Transition-state theory from the free reactants over each saddle, with Eckart's tunnelling. That is in series with their meeting, as hard spheres 5 Å across, and with the products' parting, by detailed balance with such a meeting (or for a single product, with its falling apart at kT/h). They're forward rates, in the limit of high pressure, with any complex in a steady state. An error of 10 kJ/mol changes one eightfold at 300 °C. The shared entropies' error can be tenfold too, and isn't in the spread."}, "known_errors": ["Against measurements on small molecules, ωB97M-V missed three of our five marks. Its reaction enthalpies are off by 7 kJ/mol on average (8%) in 27 cases with no transition metal, which passed, and by 20 (24%) in 14 with one, which missed. Its 16 rates of abstraction are off threefold on average, which passed. Its 12 other rates are off twentyfold, and their changes between like cases by 106%, which missed. The worst are its only two of transition metals: Ti(NMe2)4 with NH3 is ten million times too slow, for no known reason, and Fe(CO)4 with H2, which changes spin, 20,000 times too fast. Its 20 activation energies are off by 7 kJ/mol (42%), which missed. In that order CCSD(T), which lacks that Ti case, is off by 6%, 16%, elevenfold, eightfold and 21%. Four more cases have no calculated rate. Nearly all the rates are of silanes and germanes, and none is of Mo, W, Ru, Rh or Ir, nor of an exchange between centres, a silylation, an addition to an oxo or a transfer of O.", "In 47 random cases with a rate, most of them small, a separate search from other random starts gave one over ten times higher in 1 (2%), by 300,000 times, and over ten times lower in 2.", "DFT refines only the potential's lowest saddle for a stage, unless that fails. "], "molecules": {"Ti(N(CH3)2)4": {"spin": "singlet", "reacting_bonds": ["Ti–N 1.90 Å, order 0.96"], "dipole_D": 0.0, "symmetry_number": 2}, "HCl": {"spin": "singlet", "reacting_bonds": ["H–Cl 1.28 Å, order 0.99"], "dipole_D": 1.26, "symmetry_number": 1}, "Ti(N(CH3)2)3Cl": {"spin": "singlet", "reacting_bonds": ["Ti–Cl 2.28 Å, order 0.99"], "dipole_D": 3.66, "symmetry_number": 3}, "HN(CH3)2": {"spin": "singlet", "reacting_bonds": ["H–N 1.01 Å, order 0.98"], "dipole_D": 1.07, "symmetry_number": 1}}, "reaction_enthalpy_at_298_K_kJ_mol": {"ωB97M-V": -107.1, "PW6B95-D3(BJ)": -111.1, "PBE0-D3(BJ)": -108.4, "r²SCAN-D4": -110.9, "range": "4.0 kJ/mol, 4% of their mean size", "signs": "agree"}, "of_which_zero_point_kJ_mol": 17.0, "reaction_entropy_at_298_K_J_mol_K": 20.4, "ωB97M-V_reaction_free_energy_at_1_bar_kJ_mol": {"100 °C": -115.4, "200 °C": -118.1, "300 °C": -120.8, "400 °C": -123.5}, "paths": [{"whole_spin": "singlet", "tries": 252, "path": "The lowest that one search found. A lower one may exist.", "another_search": "Those tries were in two searches, and the other's path is 2.2 powers of ten slower at 300 °C in ωB97M-V.", "stages": [{"no_barrier": "On the potential the free reactants can fall together into the products' complex with no barrier. ωB97X-D3(BJ) single points at 20 places on that approach, from +8 to -144 kJ/mol over those molecules in their lowest spins, show none over 4 kJ/mol, though one between two of them wouldn't show, and that functional and basis tend to bind more than ωB97M-V does."}], "lowest_complexes_found": [{"what": "the products' complex", "enthalpy_over_the_free_reactants_at_298_K_kJ_mol": {"ωB97M-V": -139.0, "PW6B95-D3(BJ)": -141.1, "PBE0-D3(BJ)": -136.0, "r²SCAN-D4": -138.3, "range": "5.1 kJ/mol, 4% of their mean size", "signs": "agree"}, "entropy_at_298_K_J_mol_K": -158.9, "parting": ["Ti–N 2.42 Å, order 0.27", "H–Cl 2.90 Å, order 0.00"], "forming": ["Ti–Cl 2.32 Å, order 0.98", "H–N 1.01 Å, order 0.94"], "charge_on_the_first_reactants_atoms_e": 0.16}]}], "rates": {"caution": "Some of these results are doubtful; see the notes after them.", "no_saddle": "The methods enter only by the reaction's free energy, so their agreement says nothing of the rate's error.", "°C": [100, 200, 300, 400], "log10_rate_constant_cm3_per_molecule_and_s": {"hard spheres": [-9.4, -9.4, -9.3, -9.3]}, "ωB97M-V_log10_chance_per_collision": [0.0, 0.0, 0.0, 0.0], "ωB97M-V_limited_at_300_°C_by": "the reactants' meeting, so this is only a ceiling, and the need to line up can make the real rate far lower", "notes_on_the_results": {"caution": ["The other search's path has a saddle, whose enthalpy in ωB97M-V is -8 kJ/mol over the free reactants, and gives a log10 rate constant of -11.5 at 300 °C. The path here may go through as narrow a pass, whose entropy its ceiling leaves out, so the real rate may be as low as that."]}}, "doubts": ["Some of these results are doubtful; see the notes after them."], "notes_on_the_results": {"doubts": ["The other search's path has a saddle, whose enthalpy in ωB97M-V is -8 kJ/mol over the free reactants, and gives a log10 rate constant of -11.5 at 300 °C. The path here may go through as narrow a pass, whose entropy its ceiling leaves out, so the real rate may be as low as that."]}, "run_times": ["search over shapes, conformers and spins, with the learned potential OrbMol-v2, 2 runs (29 to 37 atoms): 112 to 115 s each on 16 vCPUs (AMD EPYC, Intel Xeon).", "ωB97X-D3(BJ) relaxations and vibrations, and single points in four functionals, in PySCF, 2 runs (29 to 37 atoms): 2,543 to 5,897 s each on 16 vCPUs (AMD EPYC, Intel Xeon).", "search over shapes, conformers and spins, with the learned potential OrbMol-v2, 2 runs (2 to 10 atoms): 10 to 25 s each on 4 vCPUs (AMD EPYC).", "ωB97X-D3(BJ) relaxations and vibrations, and single points in four functionals, in PySCF, 2 runs (2 to 10 atoms): 8 to 95 s each on 4 vCPUs (AMD EPYC).", "search for a reaction's path, with the learned potential OrbMol-v2, 2 runs (39 atoms): 2,057 to 4,990 s each on 16 vCPUs (AMD EPYC, Intel Xeon).", "ωB97X-D3(BJ) saddle search and vibrations, and single points in four functionals, in PySCF (39 atoms): 4,805 s on 32 vCPUs (Intel Xeon).", "ωB97X-D3(BJ) relaxation of a complex, its vibrations, and single points in four functionals, in PySCF, 2 runs (39 atoms): 4,488 to 5,173 s each on 32 vCPUs (AMD EPYC).", "ωB97X-D3(BJ) single points along a path, in PySCF (39 atoms): 601 s on 32 vCPUs (AMD EPYC)."]}